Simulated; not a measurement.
{"material": "P4/mmm TiAlN₂(001) [rock salt (100)] on P-3m1 CaCd₂P₂(10-11)", "family": "metals on semiconductors and insulators", "design": {"substrate": "CaCd2P2", "film": "TiAlN2", "fit": 1}, "method": "One abrupt interface between two stoichiometric slabs in vacuum, at 0 K, with the film strained to the substrate. Indices are on the axes of each space group's standard setting. Each crystal was relaxed beforehand in r²SCAN+rVV10 in VASP. The learned potential PET-MAD ranked its faces and endings, and with D3 chose the arrangement, and but for magnetic metals and some other magnets set the film's thinning and inner displacements and each slab's far face, which DFT holds as they are. r²SCAN+rVV10 in our DFT code (PAW, 480 eV, dipole correction) relaxed up to 6 Å on each side of the interface, and the same atoms of each slab alone, for up to three pairs of endings. The values are those of the pair with the highest work of separation less the cost of its two cuts, which is the potential's less what the bare slabs gain in DFT. Band edges are those of the unstrained bulk crystals in HSE06, plus any spin–orbit shift from r²SCAN in VASP, lined up by the atoms' potentials in each slab's middle, and followed to the interface along any field there.", "check_against_measurements": {"summary": "The barriers were compared with published measurements on 249 pairs, whatever face was measured and with a pair's two barriers related by its measured gap, and were 0.45 eV off for electrons and 0.53 for holes (root mean square), with the largest misses on wide gaps. Their differences between two substrates under one metal beat predicting none, though for electrons only narrowly without the gaps of over 5 eV, but those between two metals on one substrate didn't: they were 0.44 eV off against 0.38, though 70% of those measured at 0.2 eV or more had the right sign. The works were compared with those of 62 pairs, mostly from liquid drops on ceramics or glass and then raised by 28% (the median by which the solid metals' calculated surface energies exceed their liquids' measured surface tensions), and were 0.76 J/m² too high on average, most of all on nitrides, SiC and diamond, and their differences were worse than predicting none (1.04 against 0.54 J/m²). The dipole is unchecked. Where two metals' barriers were calculated to differ by 0.65 eV or more, the measured difference was typically a third of that, so a ranking of metals is the calculation's, and may not hold in real contacts. The 25 electron barriers that were calculated at 0.6 eV or less, with 1.5 eV or more for holes, were 0.5 eV too low on average. About a fifth of the library was added after this comparison: most of its magnets, ordered alloys and semimetals, every crystal of over 24 atoms, and those with Pr, Nd or a noble gas. Eleven electron barriers with those metals, seven of them Cr's, were then 0.77 eV off, or 0.43 without Cr on BN, which was 2.2 eV too low. Three more were stopped unfinished.", "properties": {"electron barrier": {"bar": "missed, with an error in a change of substrate of 0.63 eV, against a bar of 0.40 and 1.31 for predicting no change", "least_change_taken_as_resolved": "0.65 eV"}, "hole barrier": {"bar": "missed, with an error in a change of substrate of 0.80 eV, against a bar of 0.40 and 1.71 for predicting no change", "least_change_taken_as_resolved": "0.8 eV"}}, "failed": {"a barrier's change between two metals on one substrate": "an error of 0.44 eV, against a bar of 0.40 and 0.38 for predicting no change", "work of separation": "an error in a change of 1.04 J/m², against a bar of 0.45 and 0.54 for predicting no change"}}, "known_limit": "Against measurements of liquid metals on crystals with a gap, this method's works of separation did worse than predicting no change. They are those of ideal, clean faces, and can be many times the measured ones, above all on diamond, SiC and nitrides.", "warnings": ["Under this face, TiAlN₂'s ordered cell has planes with unlike shares of Al and Ti, where a random alloy's are alike. So its bare levels and the values belong to this ordering and ending, and needn't be the alloy's.", "TiAlN₂ is a small ordered cell, which stands for a crystal whose mixed atoms are usually disordered.", "Nothing tests how far the two crystals would react in time, or whether this interface could be grown. Other faces, endings or oxygen contents can give very different values."], "substrate": {"formula": "CaCd2P2", "space_group": "P-3m1", "lattice_lengths_A": [4.277, 4.277, 7.011], "face": "(10-11)", "cells_in_the_ending": 1, "outer_planes_before_relaxing": "Cd, P at 0.7 Å, Ca at 1.0 Å, P at 1.3 Å", "on_the_relaxed_bare_face": "each element's outermost atom lies at a depth of 0.0 Å for Cd, 0.2 Å for P and 0.6 Å for Ca", "hse06_gap_eV": 1.62, "r2scan_rvv10_gap_without_spin_orbit_coupling_eV": 1.33, "spin_orbit_coupling_included": true, "bare_ionisation_energy_eV": 4.32, "bare_electron_affinity_eV": 2.7}, "film": {"formula": "TiAlN2", "space_group": "P4/mmm", "lattice_lengths_A": [2.923, 2.923, 4.207], "face": "(001)", "cells_in_the_ending": 1, "outer_planes_before_relaxing": "TiN, AlN at 2.1 Å", "on_the_relaxed_bare_face": "each element's outermost atom lies at a depth of 0.0 Å for N, 0.1 Å for Ti and 2.1 Å for Al", "note": "The lattice lengths are the unstrained crystal's, and the bare levels the strained film's.", "bare_work_function_eV": 1.65}, "fit": "8 cells of TiAlN₂(001) on 2 of CaCd₂P₂(10-11), with [110] along [1-210], in 67.8 Å² and 166 atoms; the film is strained by +3.5% and −4.1% in the plane and +0.8% along its normal", "values": {"electron_barrier_eV": 0.17, "hole_barrier_eV": 1.45, "work_of_separation_J_per_m2": 0.82, "shortest_distance_across_A": 2.55, "interface_dipole_eV": -1.22}, "standard_errors": {}, "definitions": {"electron_barrier_eV": "The substrate's conduction edge less the Fermi level.", "hole_barrier_eV": "The Fermi level less the substrate's valence edge.", "work_of_separation_J_per_m2": "The energy to part the interface into two relaxed slabs, with the film still strained.", "shortest_distance_across_A": "The shortest distance between an atom of the substrate and one of the film.", "interface_dipole_eV": "How far joining raises the film's levels against the substrate's, from where a common vacuum level puts them."}, "search": ["the learned potential PET-MAD, with D3's dispersion, relaxed 32 placings of 2 pairs of endings, and has a work of separation of 0.94 J/m² for this one", "CaCd₂P₂ ends, before relaxing and in one cell of its face, in Cd, P at 0.7 Å, Ca at 1.0 Å, P at 1.3 Å", "TiAlN₂ ends, before relaxing and in one cell of its face, in TiN, AlN at 2.1 Å", "TiAlN₂'s indices are on its ordered cell's axes, and its (001) is the (100) face of its parent rock salt"], "other_endings": ["in the same DFT with TiAlN₂ ending in AlN, TiN at 2.1 Å, which ranks 0.24 J/m² behind: electron barrier 0.22 eV, hole barrier 1.40 eV, dipole −0.36 eV and work of separation 0.60 J/m², with a bare work function of 2.56 eV for TiAlN₂ and N–Cd nearest across (its joined cell's furthest atom, of Al, moved 0.54 Å)"], "bonding": "shortest distance across 2.55 Å (N–Cd, the film's atom first); contacts within 1.17 times their covalent radii and 0.7 Å of both atoms' shortest: Ti–Cd 2.9 per nm² at 2.78–3.14 Å, Ti–P 4.4 per nm² at 2.87–3.06 Å, Ti–Ca 2.9 per nm² at 3.43–3.56 Å", "structure": {"cell_A": [[4.277, 0.0, 0.0], [0.0, 15.859, 0.0], [0.0, 0.0, 48.0]], "symbols": "Cd P Ca P Cd Cd P Ca P Cd Cd P Ca P Cd Cd P Ca P Cd Cd P Ca P Cd Cd P Ca P Cd Cd P Ca P Cd Cd P Ca P Cd Cd P Ca P Cd Cd P Ca P Cd Cd P Ca P Cd Cd P Ca P Cd Cd P Ca P Cd Cd P Ca P Cd Al N Ti N Al N Ti N Al N Ti N Al N Ti N Al N Ti N Al N Ti N Al N Ti N Al N Ti N Al N Ti N Al N Ti N Al N Ti N Al N Ti N Al N Ti N Al N Ti N Al N Ti N Al N Ti N Al N Ti N Al N Ti N Al N Ti N Al N Ti N Al N Ti N Al N Ti N Al N Ti N Al N Ti N", "substrate_atoms": 70, "positions_from_the_learned_potential_A": [[0.0, 2.09, 7.03], [2.14, 3.47, 7.22], [4.28, 5.5, 7.66], [2.14, 7.53, 7.81], [2.14, 0.78, 8.7], [2.14, 3.78, 9.81], [0.0, 5.12, 10.57], [2.14, 7.19, 10.87], [2.14, 1.35, 11.21], [4.28, 2.68, 11.86], [4.28, 5.54, 13.14], [2.14, 6.87, 13.83], [2.14, 1.01, 14.14], [4.28, 3.07, 14.45], [2.14, 4.41, 15.14], [2.14, 7.27, 16.42], [2.14, 0.68, 17.11], [4.28, 2.74, 17.41], [2.14, 4.8, 17.72], [0.0, 6.14, 18.41], [2.14, 1.07, 19.69], [0.0, 2.41, 20.38], [2.14, 4.47, 20.69], [4.28, 6.53, 21.0], [2.14, 7.87, 21.69], [4.28, 2.8, 22.97], [2.14, 4.09, 23.67], [4.27, 6.24, 23.92], [0.0, 0.3, 24.26], [2.14, 1.64, 24.95], [2.13, 4.81, 26.1], [4.27, 5.89, 27.09], [0.0, 15.8, 27.07], [2.15, 1.9, 27.58], [0.01, 3.32, 27.53], [2.14, 10.01, 7.03], [0.0, 11.4, 7.22], [2.14, 13.43, 7.66], [4.28, 15.46, 7.81], [4.28, 8.71, 8.7], [0.0, 11.71, 9.81], [2.14, 13.05, 10.57], [4.28, 15.12, 10.87], [4.28, 9.28, 11.21], [2.14, 10.61, 11.86], [2.14, 13.47, 13.14], [0.0, 14.8, 13.83], [4.28, 8.94, 14.14], [2.14, 11.0, 14.45], [0.0, 12.34, 15.14], [4.28, 15.2, 16.42], [0.0, 8.6, 17.11], [2.14, 10.67, 17.41], [4.28, 12.73, 17.72], [2.14, 14.07, 18.41], [4.28, 9.0, 19.69], [2.14, 10.34, 20.38], [4.28, 12.4, 20.69], [2.14, 14.46, 21.0], [0.0, 15.8, 21.69], [2.14, 10.73, 22.97], [0.0, 12.08, 23.69], [2.14, 14.11, 23.92], [2.13, 8.27, 24.28], [4.27, 9.65, 24.94], [4.27, 12.62, 26.23], [2.14, 13.74, 27.37], [2.13, 7.89, 27.15], [4.25, 9.92, 27.53], [2.12, 11.24, 27.91], [0.04, 5.32, 40.88], [2.17, 5.32, 40.97], [2.17, 5.32, 38.8], [0.04, 5.32, 38.79], [0.04, 5.32, 36.7], [2.18, 5.32, 36.7], [2.17, 5.32, 34.62], [0.04, 5.32, 34.63], [0.04, 5.33, 32.55], [2.18, 5.34, 32.54], [2.18, 5.32, 30.52], [0.04, 5.31, 30.56], [0.04, 9.29, 40.88], [2.17, 9.29, 40.97], [2.17, 9.29, 38.8], [0.04, 9.29, 38.79], [0.04, 9.29, 36.7], [2.18, 9.29, 36.7], [2.17, 9.29, 34.61], [0.04, 9.29, 34.62], [0.04, 9.3, 32.54], [2.18, 9.28, 32.53], [2.18, 9.28, 30.53], [0.04, 9.27, 30.59], [2.17, 7.31, 40.88], [0.03, 7.3, 40.97], [0.04, 7.3, 38.8], [2.18, 7.3, 38.79], [2.18, 7.3, 36.7], [0.04, 7.3, 36.7], [0.04, 7.31, 34.62], [2.18, 7.31, 34.62], [2.18, 7.31, 32.53], [0.04, 7.3, 32.53], [0.04, 7.29, 30.47], [2.18, 7.3, 30.38], [0.04, 13.25, 40.88], [2.17, 13.25, 40.97], [2.17, 13.25, 38.8], [0.04, 13.25, 38.79], [0.04, 13.25, 36.7], [2.18, 13.25, 36.7], [2.17, 13.25, 34.6], [0.04, 13.25, 34.62], [0.04, 13.24, 32.47], [2.17, 13.25, 32.49], [2.17, 13.28, 30.31], [0.03, 13.25, 30.45], [2.17, 11.27, 40.88], [0.03, 11.27, 40.97], [0.04, 11.27, 38.8], [2.18, 11.27, 38.79], [2.18, 11.27, 36.7], [0.04, 11.27, 36.7], [0.04, 11.28, 34.61], [2.17, 11.27, 34.61], [2.18, 11.3, 32.49], [0.04, 11.28, 32.51], [0.03, 11.25, 30.42], [2.17, 11.26, 30.46], [0.04, 1.36, 40.88], [2.17, 1.36, 40.97], [2.17, 1.36, 38.8], [0.04, 1.36, 38.79], [0.04, 1.36, 36.7], [2.18, 1.36, 36.7], [2.17, 1.35, 34.61], [0.04, 1.35, 34.62], [0.04, 1.35, 32.52], [2.17, 1.35, 32.52], [2.17, 1.37, 30.36], [0.03, 1.36, 30.49], [2.17, 15.24, 40.88], [0.03, 15.23, 40.97], [0.04, 15.23, 38.8], [2.18, 15.23, 38.79], [2.18, 15.23, 36.7], [0.04, 15.23, 36.7], [0.03, 15.23, 34.61], [2.17, 15.23, 34.62], [2.17, 15.23, 32.5], [0.03, 15.23, 32.52], [0.03, 15.23, 30.52], [2.17, 15.25, 30.52], [2.17, 3.34, 40.88], [0.03, 3.34, 40.97], [0.04, 3.34, 38.8], [2.18, 3.34, 38.79], [2.18, 3.34, 36.7], [0.04, 3.34, 36.7], [0.04, 3.33, 34.62], [2.18, 3.34, 34.62], [2.18, 3.32, 32.54], [0.03, 3.33, 32.56], [0.03, 3.34, 30.58], [2.17, 3.35, 30.57]], "relaxed_positions_A": [[0.0, 2.09, 7.03], [2.14, 3.47, 7.22], [4.28, 5.5, 7.66], [2.14, 7.53, 7.81], [2.14, 0.78, 8.7], [2.14, 3.78, 9.81], [0.0, 5.12, 10.57], [2.14, 7.19, 10.87], [2.14, 1.35, 11.21], [4.28, 2.68, 11.86], [4.28, 5.54, 13.14], [2.14, 6.87, 13.83], [2.14, 1.01, 14.14], [4.28, 3.07, 14.45], [2.14, 4.41, 15.14], [2.14, 7.27, 16.42], [2.14, 0.68, 17.11], [4.28, 2.74, 17.41], [2.14, 4.8, 17.72], [0.0, 6.14, 18.41], [2.14, 1.07, 19.69], [0.0, 2.41, 20.38], [2.14, 4.47, 20.69], [4.28, 6.53, 21.0], [2.14, 7.87, 21.69], [4.28, 2.8, 22.97], [2.14, 4.11, 23.66], [4.27, 6.24, 23.99], [-0.0, 0.3, 24.24], [2.14, 1.66, 24.94], [2.13, 4.71, 26.17], [4.27, 5.95, 27.03], [-0.01, 15.92, 27.12], [2.12, 1.98, 27.5], [-0.02, 3.42, 27.74], [2.14, 10.01, 7.03], [0.0, 11.4, 7.22], [2.14, 13.43, 7.66], [4.28, 15.46, 7.81], [4.28, 8.71, 8.7], [0.0, 11.71, 9.81], [2.14, 13.05, 10.57], [4.28, 15.12, 10.87], [4.28, 9.28, 11.21], [2.14, 10.61, 11.86], [2.14, 13.47, 13.14], [0.0, 14.8, 13.83], [4.28, 8.94, 14.14], [2.14, 11.0, 14.45], [0.0, 12.34, 15.14], [4.28, 15.2, 16.42], [0.0, 8.6, 17.11], [2.14, 10.67, 17.41], [4.28, 12.73, 17.72], [2.14, 14.07, 18.41], [4.28, 9.0, 19.69], [2.14, 10.34, 20.38], [4.28, 12.4, 20.69], [2.14, 14.46, 21.0], [0.0, 15.8, 21.69], [2.14, 10.73, 22.97], [-0.0, 12.08, 23.69], [2.14, 14.12, 23.94], [2.14, 8.31, 24.27], [4.28, 9.65, 25.02], [4.27, 12.69, 26.22], [2.14, 13.81, 27.3], [2.14, 7.86, 27.23], [4.27, 9.91, 27.62], [2.13, 11.3, 27.87], [0.04, 5.32, 40.91], [2.17, 5.32, 41.0], [2.17, 5.32, 38.83], [0.04, 5.32, 38.82], [0.04, 5.32, 36.73], [2.17, 5.32, 36.73], [2.18, 5.32, 34.62], [0.04, 5.32, 34.65], [0.04, 5.33, 32.53], [2.18, 5.34, 32.52], [2.18, 5.31, 30.45], [0.04, 5.32, 30.54], [0.04, 9.28, 40.91], [2.17, 9.28, 41.0], [2.17, 9.28, 38.83], [0.04, 9.28, 38.82], [0.04, 9.28, 36.73], [2.17, 9.28, 36.73], [2.18, 9.29, 34.62], [0.04, 9.29, 34.64], [0.04, 9.28, 32.53], [2.17, 9.27, 32.53], [2.18, 9.28, 30.49], [0.04, 9.27, 30.59], [2.17, 7.3, 40.91], [0.03, 7.3, 41.0], [0.04, 7.3, 38.83], [2.17, 7.3, 38.82], [2.17, 7.3, 36.73], [0.04, 7.3, 36.73], [0.04, 7.3, 34.62], [2.18, 7.3, 34.64], [2.18, 7.3, 32.52], [0.04, 7.3, 32.52], [0.04, 7.29, 30.39], [2.18, 7.3, 30.31], [0.04, 13.25, 40.91], [2.17, 13.25, 41.0], [2.17, 13.25, 38.83], [0.04, 13.25, 38.82], [0.04, 13.25, 36.73], [2.17, 13.25, 36.73], [2.17, 13.25, 34.61], [0.04, 13.25, 34.64], [0.04, 13.24, 32.46], [2.17, 13.24, 32.49], [2.17, 13.28, 30.3], [0.03, 13.24, 30.42], [2.17, 11.27, 40.91], [0.03, 11.26, 41.0], [0.04, 11.26, 38.83], [2.17, 11.26, 38.82], [2.17, 11.26, 36.73], [0.04, 11.26, 36.73], [0.04, 11.27, 34.61], [2.17, 11.27, 34.63], [2.17, 11.29, 32.48], [0.04, 11.28, 32.51], [0.03, 11.24, 30.38], [2.17, 11.26, 30.42], [0.04, 1.36, 40.91], [2.17, 1.35, 41.0], [2.17, 1.35, 38.83], [0.04, 1.35, 38.82], [0.04, 1.35, 36.73], [2.17, 1.35, 36.73], [2.17, 1.35, 34.62], [0.04, 1.35, 34.64], [0.04, 1.35, 32.5], [2.17, 1.34, 32.51], [2.18, 1.37, 30.31], [0.04, 1.35, 30.45], [2.17, 15.23, 40.91], [0.03, 15.23, 41.0], [0.04, 15.23, 38.83], [2.17, 15.23, 38.82], [2.17, 15.23, 36.73], [0.04, 15.23, 36.73], [0.04, 15.22, 34.61], [2.17, 15.23, 34.64], [2.18, 15.23, 32.48], [0.04, 15.23, 32.52], [0.04, 15.21, 30.48], [2.17, 15.25, 30.48], [2.17, 3.34, 40.91], [0.03, 3.34, 41.0], [0.04, 3.33, 38.83], [2.17, 3.33, 38.82], [2.17, 3.34, 36.73], [0.04, 3.34, 36.73], [0.04, 3.33, 34.63], [2.17, 3.33, 34.64], [2.18, 3.32, 32.53], [0.03, 3.33, 32.57], [0.04, 3.33, 30.52], [2.17, 3.34, 30.55]], "largest_force_eV_per_A": 0.055}, "run_times": ["structure search with the learned potential PET-MAD and D3 (166 atoms): 240 s on 16 vCPUs (AMD EPYC).", "r²SCAN+rVV10 potentials and edges of a bulk crystal in our DFT code (5 atoms): 6 s on 16 vCPUs (AMD EPYC).", "HSE06 band edges of a bulk crystal in our DFT code (5 atoms): 10 s on 16 vCPUs (AMD EPYC).", "r²SCAN+rVV10 relaxation of a slab in our DFT code, 5 runs (70 to 166 atoms): 122 to 919 s each on 16 vCPUs (Intel Xeon).", "r²SCAN+rVV10 single point of a slab in our DFT code, 5 runs (70 to 166 atoms): 61 to 611 s each on 16 vCPUs (Intel Xeon)."]}